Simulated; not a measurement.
{"reaction": "MoH3F3 + SiH4 → MoH4F2 + SiH3F", "what": "Exchange of ligands in the gas: F on Mo changes places with H on the Si of SiH4.", "about": "One reaction of two uncharged molecules in the gas. The first is a precursor for atomic layer or chemical vapour deposition, a fragment of one or the product of its earlier exchanges, and the other a co-reactant, etchant, by-product or radical that it may meet. Such reactions run where doses overlap, and are only analogues of those on a surface. The reaction was listed by rule, so the same pair may react faster in another way, and its molecules may never have been made. Each is taken as a monomer, though some, such as BH3 and many of Al's, dimerise. Formulas show which atoms are joined, and no multiple bonds.", "method": {"program": "PySCF 2.15.1, in Gaussian basis sets with density fitting. Elements beyond Kr have scalar-relativistic core potentials, and lighter ones no relativity.", "search": "The learned potential OrbMol-v2 searched each molecule's shapes, conformers and spins. It sought the path from random guesses with the bonds half made, and by drawing the free molecules together, and followed each saddle down on both sides. Isomers of one complex are taken to interconvert freely.", "structures": "The lowest few forms of each molecule and the lowest path's saddles were relaxed in ωB97X-D3(BJ), in def2-TZVP with def2-SVP on C and H. So were that path's intermediates, and the reactants' complex and the deepest one where the potential binds them by over 34 kJ/mol, in one whole spin. That functional also gave the harmonic vibrations (by finite differences), the dipoles, the Mayer bond orders and the Hirshfeld charges, whose free atoms are spherical, spin-restricted Hartree–Fock ones."}, "no_result": "No minimum was found in which MoH3F3 stays as it's written. In ωB97X-D3(BJ) the lowest of its 3 starts relaxed to a form in which a new H–H bond has formed. So no path was sought.", "run_times": ["search over shapes, conformers and spins, with the learned potential OrbMol-v2, 4 runs (5 to 7 atoms): 13 to 23 s each on 4 vCPUs (AMD EPYC, Intel Xeon).", "ωB97X-D3(BJ) relaxations and vibrations, and single points in four functionals, in PySCF (7 atoms): 337 s on 8 vCPUs (AMD EPYC).", "ωB97X-D3(BJ) relaxations and vibrations, and single points in four functionals, in PySCF, 3 runs (5 to 7 atoms): 24 to 192 s each on 4 vCPUs (AMD EPYC)."]}